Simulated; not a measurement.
{"property": "the segregation of a surface solute to a step, and its effect on the step's energy", "crystal": "fcc Ni", "terrace": "(100)", "step": "the step along [011]", "guest": "Cd", "series": ["Solutes at the step along [011] on Ni(100), by the guest", "Cd as a solute at steps, by the surface and its step"], "method": "Plane-wave PAW DFT in VASP 6.6.1, in r²SCAN+rVV10, PBEsol and RPBE, with the datasets Ni and Cd (made for PBE), a cutoff of 400 eV and 0.3 eV of first-order Methfessel–Paxton smearing, from which the energies are extrapolated to none. In rVV10, b is 11.95. PBEsol relaxed the atoms, keeping their symmetry, until no force passed 0.018 eV/Å, with rough real-space projectors and 12 k-points in the whole zone. Each method's energy is a single point on that structure, stretched to the method's own bulk lattice, on 20 k-points in PBEsol and as dense a mesh in the others. The host began ferromagnetic, with collinear spins. The guest began with no moment. The guest's moment is that within its PAW sphere, and is positive along the magnetisation. There is no spin–orbit, zero-point or thermal term. No reconstruction was tried, though some real faces and edges have one. The slab is a (9 -1 1) vicinal face of 81 atoms, about 6 layers thick with its lowest 39 atoms held, whose terraces are 11.0 Å wide. It has one guest in each 7.3 Å along the steps. All sites share that cell and k-mesh, and the single points have a dipole correction.", "definitions": "The guest took the place of one Ni atom in the top layer: in the terrace's middle, in the step's edge, or in its foot, which is the lower terrace's first bare row. It was also added against the step, where the next row would begin, and in each sort of hollow in the terrace's middle. Those slabs have one more Ni atom, which is counted at the bulk metal's energy, as if it came from a kink. Deeper sites, kinks and pairs of guests weren't tried, and any of them may lie lower. The binding is the lowest energy in the terrace's middle less the lowest at the step, so a positive one means that the guest gathers at steps. The ratio of occupancies is the Boltzmann factor of that alone, for dilute guests in equilibrium. The change in the step's energy is for moving one guest from the terraces to each 7.3 Å of step. Distances are PBEsol's, with the edge and the terrace's plane taken at the unrelaxed sites, and neighbours' coordinates are along the step, across it towards the lower terrace, and up from the terrace. A change in the work function is from the clean slab's, is converged only to about 0.04 eV, and is left out where a run's density hadn't settled enough for that.", "known_errors": "This method missed our check against 30 observations of whether a guest gathers at steps, which asked it to beat always guessing steps. The sign of r²SCAN+rVV10's binding was right in 27 of the 29 that it was run on, and PBEsol's and RPBE's in 28 of 30, exactly as many as by that guess. Every wrong sign was that of a binding within about 0.06 eV of zero, and r²SCAN+rVV10's for Fe in Pt compared unlike magnetic states. The test is weak: only two of the observed guests stay on terraces, several were seen as rows and not as single atoms, and it doesn't test the binding's size. Those counts are for our usual k-mesh. On a denser one, r²SCAN+rVV10's binding of S on Cu(100) goes from just under zero to 0.02 eV, which makes that sign wrong too. The cell's size is the largest numerical error that we found. In PBEsol tests of guests on Cu, Mo and Ru, terraces about 1.5 times as wide moved the binding by 0.01 to 0.12 eV, which is 5 to 40% of those over 0.1 eV. From five to seven layers, that of Cu in Mo ranged from 0.30 to 0.35 eV. From five to eight, that of In in Cu fell from 0.13 to 0.09 eV, though on a denser k-mesh only from 0.11 to 0.10. Denser meshes moved four guests' bindings by at most 0.02 eV (17%), but that of S on a thinner slab of Cu(100) from 0.03 to 0.06 eV. For 40 guests on Cu and Ag that we chose for their sensitivity to the mesh, one 1.4 times as dense each way as our usual one moved the bindings by a median of 0.03 eV and by at most 0.05 eV, and those over 0.1 eV by 4 to 30%. On Al, a mesh 1.7 times as dense each way as our usual one moved them by up to 0.05 eV, which took that of Ag from 0.25 to 0.20 eV (20%). Relaxing in each method moved those of In and O on Cu, which have no spin, by under 0.01 eV (5%). In r²SCAN+rVV10 it lowered that of Mo in Cu, whose moment differs between methods, by 0.03 eV (19%). Randomly moved starts found no lower site in four cases.", "binding_to_the_step_eV": {"r²SCAN+rVV10": 0.09, "PBEsol": 0.1, "RPBE": 0.15}, "agreement": "The methods agree on its sign, and their range is 59% of their mean.", "energies_relative_to_that_in_the_terrace_eV": {"in the edge": {"r²SCAN+rVV10": -0.01, "PBEsol": -0.08, "RPBE": -0.08}, "in the foot": {"r²SCAN+rVV10": 0.74, "PBEsol": 0.67, "RPBE": 0.62}, "added against the step": {"r²SCAN+rVV10": -0.09, "PBEsol": -0.1, "RPBE": -0.15}, "added on the terrace": {"r²SCAN+rVV10": 0.23, "PBEsol": 0.29, "RPBE": 0.11}}, "lowest_at_the_step": {"r²SCAN+rVV10": "added against the step", "PBEsol": "added against the step, or in the edge, within 0.05 eV", "RPBE": "added against the step"}, "check_of_the_k_mesh": "On the relaxations' mesh, which is about 1.5 times as coarse each way, PBEsol's binding changes by -4 meV (5%), and its energies relative to the terrace by up to 9 meV. The values' own mesh usually errs by much less.", "log10_of_the_ratio_of_the_best_step_site's_occupancy_to_the_best_terrace_site's": {"25 °C": {"r²SCAN+rVV10": 1.5, "PBEsol": 1.6, "RPBE": 2.6}, "200 °C": {"r²SCAN+rVV10": 0.9, "PBEsol": 1.0, "RPBE": 1.6}, "400 °C": {"r²SCAN+rVV10": 0.6, "PBEsol": 0.7, "RPBE": 1.1}}, "change_in_the_step's_energy_at_this_coverage_meV_per_ang": {"r²SCAN+rVV10": -12, "PBEsol": -13, "RPBE": -20}, "clean_step_energy_from_thicker_slabs_meV_per_ang": {"r²SCAN+rVV10": 73, "PBEsol": 86, "RPBE": 64}, "sites": [{"site": 1, "place": "in the terrace", "nearest_atoms": "4 Ni of the terrace at 2.58 to 2.60 Å and 4 Ni beneath the surface at 2.82 to 2.83 Å", "above_the_terrace's_plane_ang": 0.54, "energy_relative_to_that_in_the_terrace_eV": {"r²SCAN+rVV10": 0.0, "PBEsol": 0.0, "RPBE": 0.0}, "change_in_the_work_function_eV": {"PBEsol": -0.1}, "moment_muB": {"r²SCAN+rVV10": 0.0, "PBEsol": 0.0, "RPBE": 0.0}, "neighbours_from_the_guest_ang": ["Ni 2.51 -0.01 -0.61", "Ni -2.51 -0.01 -0.61", "Ni 0.00 -2.54 -0.58", "Ni 0.00 2.53 -0.61", "Ni -1.21 1.20 -2.25", "Ni 1.21 1.20 -2.25", "Ni -1.21 -1.24 -2.24", "Ni 1.21 -1.24 -2.24"]}, {"site": 2, "place": "in the edge", "nearest_atoms": "2 Ni of the edge at 2.57 Å, 1 Ni of the terrace at 2.66 Å, 2 Ni of the foot at 2.69 Å and 2 Ni beneath the surface at 2.77 Å", "beyond_the_edge_ang": 0.1, "above_the_edge_ang": 0.39, "energy_relative_to_that_in_the_terrace_eV": {"r²SCAN+rVV10": -0.01, "PBEsol": -0.08, "RPBE": -0.08}, "moment_muB": {"r²SCAN+rVV10": 0.0, "PBEsol": 0.0, "RPBE": 0.0}, "neighbours_from_the_guest_ang": ["Ni 2.51 -0.15 -0.52", "Ni -2.51 -0.15 -0.52", "Ni 0.00 -2.63 -0.44", "Ni -1.23 1.15 -2.10", "Ni 1.23 1.15 -2.10", "Ni -1.21 -1.33 -2.11", "Ni 1.21 -1.33 -2.11"]}, {"site": 3, "place": "in the foot", "nearest_atoms": "1 Ni of the terrace at 2.47 Å, 2 Ni of the edge at 2.53 Å, 2 Ni of the foot at 2.56 Å and 3 Ni beneath the surface at 2.72 to 2.82 Å", "beyond_the_edge_ang": 1.54, "above_the_edge_ang": -1.16, "energy_relative_to_that_in_the_terrace_eV": {"r²SCAN+rVV10": 0.74, "PBEsol": 0.67, "RPBE": 0.62}, "moment_muB": {"r²SCAN+rVV10": 0.0, "PBEsol": 0.0, "RPBE": 0.0}, "neighbours_from_the_guest_ang": ["Ni 0.00 2.39 -0.61", "Ni 1.32 -1.79 1.23", "Ni -1.32 -1.79 1.23", "Ni 2.49 -0.33 -0.52", "Ni -2.49 -0.33 -0.52", "Ni -1.21 0.91 -2.25", "Ni 1.21 0.91 -2.25", "Ni 0.00 -2.77 -0.54", "Ni 1.21 -1.53 -2.27", "Ni -1.21 -1.53 -2.27", "Ni -2.44 2.11 -0.61", "Ni 2.44 2.11 -0.61"]}, {"site": 4, "place": "added against the step", "nearest_atoms": "1 Ni of the edge at 2.61 Å, 2 Ni of the foot at 2.65 Å and 2 Ni of the terrace at 2.65 Å", "beyond_the_edge_ang": 2.5, "above_the_edge_ang": 0.26, "energy_relative_to_that_in_the_terrace_eV": {"r²SCAN+rVV10": -0.09, "PBEsol": -0.1, "RPBE": -0.15}, "change_in_the_work_function_eV": {"PBEsol": -0.31}, "moment_muB": {"r²SCAN+rVV10": 0.0, "PBEsol": 0.0, "RPBE": 0.0}, "neighbours_from_the_guest_ang": ["Ni 0.00 -2.59 -0.35", "Ni -1.23 1.18 -2.02", "Ni 1.23 1.18 -2.02", "Ni -1.24 -1.27 -1.97", "Ni 1.24 -1.27 -1.97"]}, {"site": 5, "place": "added on the terrace", "nearest_atoms": "4 Ni of the terrace at 2.62 Å", "above_the_terrace's_plane_ang": 1.91, "energy_relative_to_that_in_the_terrace_eV": {"r²SCAN+rVV10": 0.23, "PBEsol": 0.29, "RPBE": 0.11}, "change_in_the_work_function_eV": {"PBEsol": -0.5}, "moment_muB": {"r²SCAN+rVV10": 0.0, "PBEsol": 0.0, "RPBE": 0.0}, "neighbours_from_the_guest_ang": ["Ni 1.24 -1.25 -1.94", "Ni -1.24 -1.25 -1.94", "Ni 1.24 1.24 -1.95", "Ni -1.24 1.24 -1.95"]}], "clean_slab_in_PBEsol": {"work_function_eV": 4.95, "atom_of_the_terrace": {"neighbours_within_2.9_ang": 8, "filled_d_states'_centre_relative_to_the_Fermi_level_eV": -1.71}, "atom_of_the_foot": {"neighbours_within_2.9_ang": 10, "filled_d_states'_centre_relative_to_the_Fermi_level_eV": -1.9}, "atom_of_the_edge": {"neighbours_within_2.9_ang": 7, "filled_d_states'_centre_relative_to_the_Fermi_level_eV": -1.67}}, "bulk_lattices_ang": {"r²SCAN+rVV10": {"a": 3.47}, "PBEsol": {"a": 3.462}, "RPBE": {"a": 3.554}}, "bulk_moments_muB": {"r²SCAN+rVV10": 0.73, "PBEsol": 0.63, "RPBE": 0.66}, "run_times": ["r²SCAN+rVV10 fit of a bulk lattice, in VASP (1 atoms): 470 s on 16 vCPUs (AMD EPYC).", "PBEsol fit of a bulk lattice, in VASP (1 atoms): 123 s on 16 vCPUs (AMD EPYC).", "RPBE fit of a bulk lattice, in VASP (1 atoms): 62 s on 16 vCPUs (Intel Xeon).", "PBEsol relaxation of a slab, in VASP (27 atoms): 949 s on 16 vCPUs (AMD EPYC).", "PBEsol relaxation of a slab, in VASP, 5 runs (81 to 82 atoms): 3,566 to 7,183 s each on 32 vCPUs (AMD EPYC).", "PBEsol relaxation of a slab, in VASP, which ended unfinished (81 atoms): 8,290 s on 32 vCPUs (AMD EPYC).", "PBEsol single point of a slab, in VASP, 6 runs (81 to 82 atoms): 2,478 to 3,951 s each on 32 vCPUs (AMD EPYC).", "r²SCAN+rVV10 single point of a slab, in VASP, 5 runs (81 to 82 atoms): 5,321 to 7,867 s each on 32 vCPUs (AMD EPYC).", "RPBE single point of a slab, in VASP, 5 runs (81 to 82 atoms): 4,103 to 5,699 s each on 32 vCPUs (AMD EPYC, Intel Xeon)."]}